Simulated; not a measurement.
{"formula": "HfNi2Sn2", "space_group": "P4/nmm", "property": "orbital make-up of the electronic states", "method": {"name": "r²SCAN, with Löwdin's projections of the states", "program": "our DFT code", "known_error": "In our tests on 61 crystals, our DFT code and VASP agreed within 0.05 eV on a centre and 1 point on a share nine times in ten, but another choice of orbitals often changes a share by 10 to 60% of itself, and typically moves a centre by 0.1 eV, or by 0.3 for an early metal's d and 0.7 for a metal's p."}, "notes": ["Our DFT code projects the states on free atoms' orbitals, made orthogonal by Löwdin's method, and our own script averages over energy, so counts and shares are approximate.", "A shell's centre is the mean energy of the middle 80% of its filled states, over all its element's atoms, and its marks are the means around their 10% and 90% points. Its count includes its share of the bonds, so a formally empty shell has one too.", "Energies are from the Fermi level, and states are counted down to −12 eV, or −17 for Hf 5d, Sn 5s and Sn 5p. A shell may have gaps between its marks, so its centre is a mean and needn't be a level. Weight in a distant band can pull a mark far out, and the centre too.", "Densities of states are of both spins, and are converged to about 5%, except beside narrow peaks and in dips. Those at the Fermi level are averaged over about 0.1 eV, so beside a steep edge they take in its tail.", "The rest of the states lies in shells that aren't named, such as most elements' outer s, or in no orbital, as between the atoms. Most metals' empty p shells aren't projected on, so their neighbours' counts and shares take in part of that weight.", "These states are calculated without spin–orbit coupling, which would split Hf 5d and Sn 5p."], "values": {"filled_shells": {"Hf 5d": {"electrons_per_atom": 3.0, "centre_eV": -2.34, "lower_mark_eV": -6.3, "upper_mark_eV": -0.5}, "Ni 3d": {"electrons_per_atom": 9.0, "centre_eV": -2.09, "lower_mark_eV": -3.4, "upper_mark_eV": -1.0}, "Sn 5s": {"electrons_per_atom": 1.3, "centre_eV": -8.37, "lower_mark_eV": -10.7, "upper_mark_eV": -3.9}, "Sn 5p": {"electrons_per_atom": 3.0, "centre_eV": -3.75, "lower_mark_eV": -7.2, "upper_mark_eV": -1.0}}, "states_at_the_fermi_level_per_eV_per_atom": 0.35, "mean_states_per_eV_per_atom_in_ranges_from_the_fermi_level": {"−1.5 to 0 eV": 0.75, "−0.3 to 0 eV": 0.37, "0 to 0.3 eV": 0.4, "0 to 1.5 eV": 0.5}, "shares_at_the_fermi_level_percent": {"Ni 3d": 36, "Hf 5d": 30, "Sn 5p": 23, "Sn 5s": 2, "the rest": 9}, "states_at_the_fermi_level_per_eV_per_atom_of_its_element": {"Hf 5d": 0.53, "Ni 3d": 0.32, "Sn 5s": 0.016, "Sn 5p": 0.21}}, "structure": {"origin_choice": 2, "cell": {"a": 4.135, "c": 10.532}, "sites": [["Hf", "2c", 0.25, 0.25, 0.2018], ["Ni", "2a", 0.75, 0.25, 0], ["Ni", "2c", 0.25, 0.25, 0.6393], ["Sn", "2b", 0.75, 0.25, 0.5], ["Sn", "2c", 0.25, 0.25, 0.8664]], "relaxed_in": "r²SCAN", "starting_structure": "a guess, made by putting other elements into a known structure and scaling its cell"}, "ground_state": {"method": "r²SCAN", "program": "our DFT code", "energy_above_hull_meV_per_atom": 355, "magnetic_order": "none"}, "notes_on_the_results": {"notes": ["Within 1.5 eV of the Fermi level the density of states, per eV and atom and averaged over about 0.1 eV, is highest (1.16) at the lower end of that range. Within 1.5 eV of the Fermi level it is lowest (0.26) at +0.75 eV."]}, "run_times": {"this_property": ["Our DFT code, r²SCAN single point with density of states (10 atoms, 324 k-points, 1,792-point k-mesh for the density of states): 21 s on 16 vCPUs (AMD EPYC)."]}}